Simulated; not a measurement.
{"formula": "Fr2KGdBr6", "space_group": "Fm-3m", "property": "magnetocrystalline anisotropy and orbital moments", "method": {"name": "r²SCAN with spin–orbit coupling, by second variation with a local stand-in for r²SCAN's exchange–correlation kernel in the spins' response", "program": "dft", "known_error": "We haven't tested its orbital moments against measurements."}, "notes": ["These values belong to the calculated collinear order, which may well not be the real one, and another order would have others.", "The crystal and its order are cubic, so to second order in the coupling no direction is favoured. The fourth-order constant that is left isn't calculated.", "Orbital moments are means over a site's atoms, within atomic spheres, in second variation, and positive where parallel to the atom's spin.", "The finest k-mesh has 27 points, with 217 empty bands and a smearing of 0.05 eV.", "The remaining notes are on the crystal's structure and ground state.", "Nearly all the compounds of Fr from which the hull is built are copies of like elements' compounds, so a missing competing phase is likelier than usual.", "The gap of a halide in r²SCAN+rVV10 is typically 25 to 35% too narrow, by our tests.", "With spin–orbit coupling a gap in r²SCAN+rVV10 is usually too narrow, so it needn't be nearer the real one than the gap without.", "r²SCAN+rVV10 can choose the wrong magnetic order, or give one to a crystal that really has none."], "caution": "The crystal's structure or ground state is in some doubt; see the notes after the results.", "structure": {"cell": {"a": 11.715}, "sites": [["Fr", "8c", 0.25, 0.25, 0.25], ["K", "4a", 0, 0, 0], ["Gd", "4b", 0.5, 0.5, 0.5], ["Br", "24e", 0.2615, 0, 0]], "relaxed_in": "r²SCAN+rVV10", "starting_structure": "a guess, made by putting other elements into another crystal's structure, with its cell estimated from like compounds, by learned potentials and a fit to DFT's volumes"}, "values": {"anisotropy_constant_MJ_per_m3": null, "spin_magnetisation_T": 0.2, "orbital_moments_μB": {"spins along a": {"Gd": 0.016}}}, "ground_state": {"method": "r²SCAN+rVV10", "program": "dft", "energy_above_hull_meV_per_atom": 9, "magnetic_order": "ferromagnetic", "kind_of_order_is_decided_in_this_method": false}, "repeats": [{"of": "magnetocrystalline anisotropy", "report": ["Where the record gives no value, any figure that this repeat has for it isn't a value either.", "The crystal and its order are cubic, so there is no anisotropy of second order to repeat."]}], "notes_on_the_results": {"notes": ["Spin–orbit coupling is added to the collinear state by second variation. In r²SCAN the spin moments within atomic spheres are Gd 6.96 μB. Without spin–orbit coupling, and on a rough k-mesh, the gap is about 3.8 eV.", "The remaining notes are on the crystal's structure and ground state.", "The magnetic order is undecided, since the lowest states are too close to rank with confidence. The spins lie 8.3 Å or more apart and hardly couple, so they would be paramagnetic at all but the lowest temperatures."]}, "run_times": {"this_property": ["r²SCAN single point with force-theorem magnetic anisotropy (10 atoms, 3×3×3 k-mesh, spin-polarised): 92 s on 4 vCPUs (Intel Xeon)."]}}